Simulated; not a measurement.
{"material": "amorphous La₃₇Si₃₄Al₁₉Ta₁₀ oxide", "family": "silicate, aluminate and oxynitride glasses", "design": {"Al": 19, "Mg": 0, "Sr": 0, "La": 37, "Y": 0, "Sc": 0, "Ta": 10, "Ti": 0, "nitrogen": 0}, "nominal_atomic_percent": {"La": 13.36, "Si": 12.27, "Al": 6.86, "Ta": 3.61, "O": 63.9}, "method": "One small cell of this glass, which a learned potential quenched from the melt. r²SCAN in the DFT code relaxed the atoms without spin, in a cell whose volume the potential had set, and HSE06 was run on the result. A gap lies between a cell's highest filled and lowest empty levels at Γ, so tail and defect states count. The formation energy is from the elements' crystals and O₂ and N₂ molecules, with no correction. The quench is many orders of magnitude faster than any real melt's, and the glass has no hydrogen or pores, so a deposited film may be denser or lighter. This composition may crystallise or unmix when it is really melted.", "check_against_measurements": "None of these values has been checked against measurements.", "atoms_in_the_cell": {"Al": 6, "La": 11, "O": 53, "Si": 10, "Ta": 3}, "shows_crystalline_order": false, "formation_energy_ev_per_atom": -3.283, "r2scan_gap_ev": 4.547, "hse06_gap_ev": 5.677, "relaxation": {"converged": true, "steps": 5, "energy_change_ev": -0.118, "largest_force_left_ev_per_angstrom": 0.061}, "structure_from_the_learned_potential": {"cubic_cell_side_angstrom": 10.591, "positions_angstrom": {"Al": [[10.261, 2.367, 9.85], [0.817, 2.562, 1.961], [0.538, 4.68, 3.687], [5.381, 6.667, 3.557], [0.778, 0.211, 0.799], [2.329, 2.16, 6.091]], "La": [[7.452, 1.792, 0.609], [7.451, 8.645, 5.798], [3.365, 7.882, 6.561], [5.828, 8.996, 9.451], [3.703, 9.836, 1.956], [1.332, 7.378, 0.674], [7.783, 4.387, 4.586], [4.015, 2.918, 3.044], [10.475, 5.977, 7.096], [9.717, 9.687, 8.388], [7.344, 1.611, 7.303]], "O": [[1.407, 9.208, 7.865], [1.928, 1.092, 1.891], [7.571, 3.78, 2.136], [3.884, 0.63, 10.108], [0.771, 0.799, 9.612], [0.701, 1.793, 5.601], [1.954, 9.531, 0.116], [5.992, 1.96, 9.254], [7.451, 7.898, 0.768], [0.828, 6.266, 2.999], [3.59, 3.226, 9.347], [5.311, 5.681, 9.919], [7.361, 9.84, 8.09], [5.016, 0.682, 3.284], [1.194, 3.432, 0.435], [4.129, 9.37, 5.006], [9.065, 5.93, 1.171], [8.099, 9.327, 3.027], [3.95, 9.344, 8.274], [0.525, 3.505, 8.615], [10.08, 3.875, 2.468], [6.1, 0.321, 5.743], [10.095, 4.938, 5.069], [9.89, 0.539, 3.738], [9.843, 7.741, 10.042], [10.309, 8.494, 4.035], [6.035, 7.403, 7.491], [4.964, 5.701, 2.109], [8.661, 2.341, 5.314], [2.158, 8.366, 2.95], [2.81, 3.896, 5.851], [1.744, 3.469, 3.242], [2.913, 5.425, 0.47], [10.376, 9.529, 1.615], [9.021, 3.613, 10.555], [9.148, 7.747, 6.96], [1.635, 5.996, 8.827], [6.424, 10.164, 1.043], [2.612, 1.298, 7.609], [9.255, 0.066, 6.262], [1.433, 7.172, 5.453], [7.266, 4.459, 7.21], [5.321, 3.867, 4.878], [7.793, 6.275, 9.331], [4.125, 7.744, 0.509], [5.02, 2.515, 0.957], [10.136, 1.57, 1.035], [6.876, 6.554, 4.479], [5.692, 8.299, 2.815], [8.851, 1.434, 9.137], [4.119, 6.156, 4.783], [3.593, 1.437, 5.118], [4.548, 5.266, 7.205]], "Si": [[4.731, 0.284, 4.864], [4.203, 4.743, 5.692], [8.913, 4.318, 1.402], [9.724, 9.662, 3.077], [1.104, 7.597, 3.921], [4.399, 6.133, 0.625], [9.846, 1.215, 5.252], [4.573, 2.119, 10.037], [6.924, 8.917, 1.962], [8.556, 6.942, 10.579]], "Ta": [[2.45, 10.491, 8.809], [2.019, 4.269, 9.566], [6.248, 5.68, 8.192]]}}, "structure_relaxed_by_dft": {"cubic_cell_side_angstrom": 10.591, "positions_angstrom": {"Al": [[10.267, 2.359, 9.844], [0.817, 2.579, 1.964], [0.529, 4.697, 3.683], [5.388, 6.652, 3.566], [0.796, 0.223, 0.8], [2.315, 2.165, 6.098]], "La": [[7.463, 1.791, 0.623], [7.466, 8.659, 5.806], [3.331, 7.882, 6.558], [5.798, 9.06, 9.44], [3.701, 9.836, 1.959], [1.38, 7.344, 0.661], [7.789, 4.401, 4.569], [3.999, 2.904, 3.051], [10.407, 5.936, 7.137], [9.723, 9.682, 8.395], [7.362, 1.626, 7.302]], "O": [[1.416, 9.197, 7.86], [1.948, 1.121, 1.884], [7.561, 3.802, 2.086], [3.898, 0.6, 10.113], [0.785, 0.796, 9.619], [0.684, 1.802, 5.609], [1.958, 9.521, 0.124], [5.998, 1.932, 9.264], [7.465, 7.911, 0.762], [0.84, 6.28, 2.987], [3.61, 3.189, 9.323], [5.329, 5.686, 9.93], [7.356, 9.835, 8.093], [5.002, 0.682, 3.303], [1.171, 3.462, 0.426], [4.133, 9.365, 5.02], [9.084, 5.941, 1.153], [8.076, 9.367, 3.0], [3.949, 9.355, 8.236], [0.559, 3.467, 8.595], [10.059, 3.897, 2.464], [6.088, 0.344, 5.759], [10.101, 4.953, 5.081], [9.884, 0.541, 3.738], [9.864, 7.752, 10.034], [10.261, 8.493, 4.009], [6.026, 7.409, 7.49], [4.98, 5.699, 2.116], [8.658, 2.35, 5.309], [2.119, 8.41, 2.967], [2.837, 3.889, 5.879], [1.733, 3.475, 3.253], [2.94, 5.361, 0.484], [10.349, 9.569, 1.587], [9.029, 3.619, 10.528], [9.149, 7.755, 6.962], [1.626, 5.953, 8.839], [6.367, 10.141, 1.04], [2.566, 1.282, 7.613], [9.236, 0.081, 6.268], [1.398, 7.197, 5.449], [7.357, 4.554, 7.198], [5.345, 3.848, 4.878], [7.826, 6.289, 9.327], [4.063, 7.703, 0.512], [5.007, 2.498, 0.962], [10.148, 1.587, 1.038], [6.882, 6.557, 4.483], [5.684, 8.28, 2.799], [8.852, 1.415, 9.165], [4.135, 6.137, 4.816], [3.579, 1.43, 5.135], [4.637, 5.185, 7.221]], "Si": [[4.727, 0.287, 4.885], [4.237, 4.719, 5.706], [8.911, 4.335, 1.373], [9.708, 9.676, 3.049], [1.068, 7.612, 3.919], [4.401, 6.105, 0.638], [9.829, 1.218, 5.253], [4.58, 2.088, 10.048], [6.909, 8.913, 1.953], [8.573, 6.965, 10.579]], "Ta": [[2.442, 10.475, 8.804], [2.03, 4.229, 9.55], [6.277, 5.704, 8.203]]}}, "run_times": ["a learned potential's quench at 7 K/ps in LAMMPS, 4 melts to a run, 4 runs (399 to 402 atoms): 2,248 to 4,025 s each on 4 vCPUs (AMD EPYC).", "a learned potential's quench of 6 small cells in LAMMPS (83 atoms): 232 s on 4 vCPUs (AMD EPYC).", "r²SCAN relaxation, 6 runs (78 to 83 atoms): 27 to 136 s each on 16 vCPUs (AMD EPYC, Intel Xeon).", "r²SCAN single point, 6 runs (78 to 83 atoms): 7 to 18 s each on 16 vCPUs (AMD EPYC, Intel Xeon).", "HSE06 single point, 6 runs (78 to 83 atoms): 13 to 80 s each on 16 vCPUs (AMD EPYC, Intel Xeon)."]}